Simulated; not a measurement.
{"formula": "CaLa2Se4", "space_group": "Fd-3m", "property": "effective masses", "method": {"name": "r²SCAN+rVV10 without spin–orbit coupling or phonons, as the bare bands' conductivity masses, averaged over each edge's carriers at 300 K", "program": "The DFT code and BoltzTraP2 26.3.1", "known_error": "In our tests against HSE06 with spin–orbit coupling, r²SCAN's mean masses were 8% off for the electrons of 12 semiconductors and 13% off for the holes of nine, which were mostly too light."}, "notes": ["The distance to the next band is the least at one k-point, among the states within 0.1 eV of the edge.", "The remaining notes are on the crystal's structure and ground state.", "The gap in r²SCAN+rVV10 is typically 20 to 30% too narrow, by our tests."], "caution": "Some of these results are doubtful; see the notes after them.", "structure": {"origin_choice": 2, "cell": {"a": 12.397}, "sites": [["La", "16c", 0, 0, 0], ["Ca", "8b", 0.375, 0.375, 0.375], ["Se", "32e", 0.2423, 0.2423, 0.2423]], "relaxed_in": "r²SCAN+rVV10", "starting_structure": "a guess, made by putting other elements into a known structure and scaling its cell"}, "values": {"electron_mass_mₑ": 0.65, "electron_density_of_states_mass_mₑ": 1.0, "effective_density_of_conduction_states_at_300_K_per_cm3": 2.6e+19, "conduction_bottom_at": "Γ", "distance_to_the_next_conduction_band_eV": 0.0, "hole_mass_mₑ": 1.9, "hole_density_of_states_mass_mₑ": 6.0, "effective_density_of_valence_states_at_300_K_per_cm3": 3.7e+20, "valence_top_at": "L", "distance_to_the_next_valence_band_eV": 0.0}, "ground_state": {"method": "r²SCAN+rVV10", "program": "dft", "energy_above_hull_meV_per_atom": 149, "magnetic_order": "none"}, "notes_on_the_results": {"notes": ["Two bands meet at the conduction bottom, to within 5 meV.", "HSE06 puts the valence top at Γ, so the holes' masses may differ from these.", "With spin–orbit coupling the valence top is at Γ, so the holes' masses may differ from these.", "The remaining notes are on the crystal's structure and ground state.", "Another structure of this formula, one built by analogy with a form of SrLa₂Se₄, in space group I-42d, lies 143 meV per atom below the crystal."]}, "run_times": {"this_property": ["r²SCAN+rVV10 single point with band energies (14 atoms, 3×3×3 k-mesh, bands at 10 k-points): 14 s on 4 vCPUs (AMD EPYC).", "r²SCAN+rVV10 single point with band energies, 5 runs (14 atoms, 3×3×3 k-mesh): from 23 s (bands at 73 k-points) to 43 s (bands at 320 k-points) on 16 vCPUs (AMD EPYC), summing to 2.8 min.", "BoltzTraP2, band interpolation and Boltzmann transport (14 atoms, 9 bands, 517 irreducible k-points): 9 s on 4 vCPUs (AMD EPYC).", "Together these used 46 vCPU-minutes."]}}